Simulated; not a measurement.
{"series": "Adsorption of IMe on Si(100)", "what_changes": "how the surface is ended", "about": "These values are gathered from the members' own records, and the series may have further members that aren't given here. A pair of members is compared in the methods that have both. The methods disagree on it if two put it in opposite orders, each by more than any stated margin, and it's otherwise too close to tell if one is within that margin. Signs are counted likewise. A percentage is null where the mean size is within the margin. Agreement between methods doesn't show that they're right.", "quantities": [{"quantity": "adsorption energy, in eV", "methods_and_checks": ["Plane-wave PAW DFT, with one adsorbate in a periodic slab's cell. A learned potential proposed the poses, r²SCAN+rVV10 relaxed the best, and the other functionals took its lowest structure, which they relaxed again on metals and left as it was elsewhere, so another form may be lower in them. Each value is for the lowest structure found in which the adsorbate stays whole, counted from the clean slab and the free adsorbate, and is negative for binding. A member that reacted in every start, or in effect in its lowest structure, is missing. Reactions weren't searched for and no barrier was calculated, so a member with no remark on a lower product may be only metastable too. Members can also differ in their cell, as each one's coverage shows, and unlike surfaces in their slab's thickness and in how fully they're ended."], "members": [{"member": "Si(100)-(2×1), with one Cl on each dimer atom", "note": "0.8 per nm²; C bonded to the surface's Si at 1.91 Å, with 1 Si–Cl bond of the slab opened; its class is unchecked against measurements", "r²SCAN+rVV10": -1.05, "rev-vdW-DF2": -0.99, "RPBE-D3": -0.65, "HSE06-D3": -1.1, "ωB97M-V": -1.19}, {"member": "Si(100)-(2×1), with one H on each dimer atom", "note": "0.8 per nm²; no bond to the surface; its class is unchecked against measurements", "r²SCAN+rVV10": -0.42, "rev-vdW-DF2": -0.39, "RPBE-D3": -0.35, "HSE06-D3": -0.47, "ωB97M-V": -0.53}, {"member": "Si(100)-(2×1), with one OH and one H on each dimer, and every OH on the same side of the row", "note": "0.8 per nm²; no bond to the surface; counted from a metastable form of the clean slab; the search also met a lower product of a reaction, at -1.25 eV in r²SCAN+rVV10; its class is unchecked against measurements", "r²SCAN+rVV10": -1.0, "rev-vdW-DF2": -1.0, "RPBE-D3": -0.96, "HSE06-D3": -1.02, "ωB97M-V": -0.88}], "agreement": {"margin": 0.05, "all methods": {"on_each_member's_sign": {"agree": 3, "disagree": 0}, "on_each_pair's_order": {"agree": 2, "disagree": 1}}, "rev-vdW-DF2 against r²SCAN+rVV10": {"on_each_member's_sign": {"agree": 3, "disagree": 0}, "on_each_pair's_order": {"agree": 2, "disagree": 0, "too_close_to_tell": 1}, "mean_difference": 0.03, "mean_absolute_difference_as_percent_of_the_mean_size": 3.6, "mean_absolute_difference_in_changes_between_members_as_percent_of_their_mean_size": 9.5}, "RPBE-D3 against r²SCAN+rVV10": {"on_each_member's_sign": {"agree": 3, "disagree": 0}, "on_each_pair's_order": {"agree": 2, "disagree": 0, "too_close_to_tell": 1}, "mean_difference": 0.17, "mean_absolute_difference_as_percent_of_the_mean_size": 20.6, "mean_absolute_difference_in_changes_between_members_as_percent_of_their_mean_size": 57.1}, "HSE06-D3 against r²SCAN+rVV10": {"on_each_member's_sign": {"agree": 3, "disagree": 0}, "on_each_pair's_order": {"agree": 2, "disagree": 0, "too_close_to_tell": 1}, "mean_difference": -0.04, "mean_absolute_difference_as_percent_of_the_mean_size": 4.9, "mean_absolute_difference_in_changes_between_members_as_percent_of_their_mean_size": 4.8}, "ωB97M-V against r²SCAN+rVV10": {"on_each_member's_sign": {"agree": 3, "disagree": 0}, "on_each_pair's_order": {"agree": 2, "disagree": 0, "too_close_to_tell": 1}, "mean_difference": -0.0433, "mean_absolute_difference_as_percent_of_the_mean_size": 15.0, "mean_absolute_difference_in_changes_between_members_as_percent_of_their_mean_size": 41.3}}}]}